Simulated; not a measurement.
{"film": "amorphous In–Ga–Mg oxide (In:Ga:Mg = 1:1:1)", "defect": "one H in an oxygen vacancy", "series": "Single H atoms in oxygen vacancies in amorphous In–Ga–Mg oxide (In:Ga:Mg = 1:1:1), from site to site", "method": "Plane-wave PAW DFT in our DFT code, at the one k-point (¼, ¼, ¼) and at the film's own fixed lattice. r²SCAN found the structures, with the middle of a smooth cutoff at 330 eV in the searches and then at 540 eV. HSE06, DD-PBE0 and HISS are single points at those structures, at 510 eV. DD-PBE0 has 1/ε∞ = 0.3 of exact exchange, by the film's calculated ε∞, and HISS is a double range-separated hybrid. An even number of electrons was relaxed without spin, and then tested for a lower magnetic state in r²SCAN, but in the hybrids only at saddles with a narrow gap. \"HSE06, relaxed\" is no single point, but has each structure converged again in HSE06. At each charge DFT relaxed starting structures about the site, and for a full shell that stayed there a learned potential proposed more. The lowest form at the site was taken, which needn't be the lowest in the cell. Where hops were searched, it then settled, step by step, into any lower minimum that it reaches with its electrons kept, either over less than 0.2 eV or, if that minimum is no hop away, by a way no higher than its lowest hop. Values are for the settled form unless they say otherwise. Only forms with the H on metal were searched, and a hydroxyl beside trapped electrons may lie lower, as one did by 1.1 eV in r²SCAN in a cell of amorphous SnO₂. Further electrons count as the defect's if a metal within 4.2 Å of the H has a good share of them, so their trap may be a new bond beside it. Some starts at −1 moved metals, an O or the H by 1 to 3 Å to make room for one, and how fast such a form arises is unknown. The learned potential followed up only the first round of those starts, and only where that gave a new or lower form. A hop moves an O or H by over 1.5 Å to another site, or changes what an H is bonded to. It keeps any trapped electrons at every minimum and saddle on its way, and in r²SCAN has a barrier back of at least 0.15 eV. Its barrier is r²SCAN's highest saddle over the start, with no zero-point energy or correction for images. Where it has several, those within 0.1 eV of that one were tested too, and some lower ones, as where its prefactor is large. Its rate adds the waiting time over any of them that lengthens the wait by a quarter or more in some method. An untested one may still be the slowest. A rate is along that one way, and counts no time in any minimum but the start. A hop's end may fall further. A single hop may be undone, so these aren't the activation energies of diffusion. Climbing-image nudged elastic bands (NEBs) ran towards the likeliest neighbouring minima. A saddle was sought at each hump, and any that converged was relaxed down both sides, until saddles, or NEBs with no hump, joined the two ends, or a few rounds had run. The lowest hops found are given, with each sort of end in turn. Rates are from harmonic transition-state theory with quantum modes and no thermal expansion, times Skodje and Truhlar's tunnelling factor for a parabolic barrier. A prefactor is one saddle's rate divided by exp(−barrier/kT), so it includes the zero-point energy, which the barrier leaves out. Every method's rate has r²SCAN's prefactor, in which any other mode within 15 cm⁻¹ of zero counts as 15. The modes are the whole cell's, at the lower cutoff. Structures and charges are r²SCAN's. A metal counts as bonded to O and to H within 2.65 and 2.45 Å for In, 2.35 and 2.2 Å for Ga and 2.65 and 2.45 Å for Mg. A bond to O is broken or made if it passes that by 0.15 Å on both sides. Coordinates are in Å from the O, the vacant site, the H or the middle of two H.", "film's_making": "The film is modelled by 6 cubic and periodic cells of 154 atoms, with no surface and no hydrogen of their own. They're fully oxidised (In at +3, Ga at +3, Mg at +2), so no cation dopes them, and they have no carriers. A learned potential cooled each from a melt, at 30 K/ps from 1,900 to 700 K, at no pressure. Its cations began mixed at random, and cells so small can't show whether they would separate. r²SCAN relaxed the cells to zero pressure, though a cube keeps a shear stress, mostly of 1 to 2 GPa, and aged them: it put a vacancy (neutral, and +2) or a proton at each O, or a hydride beside each metal atom, relaxed, undid that and relaxed again, and kept forms that were over 0.04 eV lower with no O–O or metal–metal bond. A wider search can still find lower ones. A sputtered or ALD film isn't made so, and its structure may differ.", "known_errors": "A random sample of defects was repeated, across some tens of amorphous oxides of In or Sn with various other cations. At the same structures, 55 r²SCAN barriers differed in VASP by 0.04 eV (root mean square; 5% of their mean). Against the RPA at the same structures, 227 barriers differed by 14% of their mean in r²SCAN, 8% in HSE06, 7% in DD-PBE0 and 18% in HISS (root mean squares). On average r²SCAN's were 7% lower, and HISS's 7% higher. The following tests are of the same methods in amorphous In–Ga–Zn oxides, and not in this film. At 34 sites r²SCAN's search was repeated with twice the effort and another seed. Of their 50 lowest barriers, 37 stayed within 0.05 eV. The rest moved by a median of 24%, and three several-fold, mostly as the defect began in another form. At the full cutoff and with opposite finite differences, 12 hops' r²SCAN prefactors moved by 0.08 of a decade (root mean square; 20%), but the harmonic approximation itself wasn't tested. Converged again in cells eight times as large, in r²SCAN at the lower cutoff, 61 barriers moved by 0.10 eV (root mean square; 12% of their mean), and most where the defect rearranges the film widely. Nine more had saddles whose filled level lay over r²SCAN's conduction edge or within 0.3 eV of it, and at least four of those ionised. Even with their electrons kept at the defect, the nine fell by 25% on average (17% in HSE06 at those structures), and two by over 75%.", "lab_check": "Nothing that this method gives for defects in this film has been checked against measurements. Against six measured amorphous oxides with Sn or Mg, HSE06's gaps were on average 31% too narrow, and HISS's and DD-PBE0's 12 and 15% off (root mean squares). What follows is of the same method in oxides of In, Ga and Zn alone. We found no measured barrier or rate that is known to be this defect's, so these values are unchecked. Models of films' anneals and transistors' drift that were built on like calculations have missed their tests against measurements.", "cell": {"atoms": "In22 Ga22 Mg22 O88", "side_Å": 12.46, "film's_density_g/cm³": 5.2}, "site": "cell 4, site 123 (In2GaMg), an O that was chosen at random, apart from its cell's others", "charges": [{"charge": "+1", "start": {"vacant_O_site_in_the_perfect_film": {"its_metals_(and_how_many_O_each_has)": "Ga at 2.08 Å (5 O), In at 2.08 Å (4 O), Mg at 2.20 Å (5 O), In at 2.21 Å (5 O)", "Bader_charge_e": -1.34, "electron's_potential_energy_over_the_mean_at_O_eV": -0.42}, "hydrogen_is": "H on metal", "hydrogen": [{"nearest_O_Å": 2.514, "its_metals": "In at 1.79 Å (4 O), In at 1.97 Å (4 O)", "Bader_charge_e": -0.43}]}, "search": "48 relaxations at neighbouring places, 33 NEBs and 42 saddles", "hops": [{"hop": "from H on metal to a hydroxyl", "saddles_on_the_way": 2, "H_moves_Å": [1.87], "film's_change": {"furthest_move": "O by 0.63 Å", "move_over_0.5_Å": "2 O", "bonds_broken": "2 In–O"}, "saddle": {"its_unstable_mode_moves_most": "H", "hydrogen": [{"nearest_O_Å": 1.429, "next_O_Å": 2.54, "between_those_O_Å": 2.79, "nearest_O's_metals": "Ga at 1.88 Å (4 O), In at 2.18 Å (5 O), In at 2.26 Å (6 O)", "its_metals": "In at 1.87 Å (3 O)", "Bader_charge_e": 0.0}], "atoms_within_3.5_Å_of_the_moving_H_xyz": "H 0.00 0.00 0.00; O -0.81 0.50 -1.06; In 1.41 0.55 1.10; Ga -1.43 -1.25 -1.40; O 0.29 2.46 0.59; In -0.10 -2.35 1.57; O -1.29 -2.53 -0.11; In 0.51 2.20 -1.74; O 1.96 0.65 -2.02; O -0.33 -1.55 -2.86; Ga 1.39 -0.82 -2.97; O 1.97 -2.49 1.37; In -2.68 1.51 -1.58; Ga -1.36 2.86 1.39; O 1.49 0.10 3.14", "imaginary_wavenumber_cm⁻¹": 1105}, "end": {"hydrogen_is": "a hydroxyl", "hydrogen": [{"nearest_O_Å": 0.972, "next_O_Å": 2.03, "between_those_O_Å": 2.72, "nearest_O's_metals": "Ga at 1.98 Å (4 O), In at 2.19 Å (5 O), In at 2.40 Å (6 O)", "Bader_charge_e": 0.58}], "trapped_electrons": {"of_the_highest_filled_level": "In with 3 O has 26% (and gains 0.78 e), In with 4 O has 11% (and gains 0.29 e)", "closest_of_those_metals": "In–In at 2.99 Å, against 3.43 in the perfect film"}}, "end_over_the_start_eV": {"r²SCAN": -0.02, "HSE06": -0.09, "DD-PBE0": -0.04, "HISS": 0.09, "HSE06, relaxed": -0.09}, "barrier_eV": {"r²SCAN": 0.81, "HSE06": 0.84, "DD-PBE0": 0.9, "HISS": 1.03, "HSE06, relaxed": 0.84}, "barrier's_range_across_methods": {"eV": 0.22, "percent_of_their_mean": 25}, "zero-point_change_eV": -0.09, "rates": {"100 °C": {"prefactor_THz": 500.0, "log10_of_the_rate_per_second": {"r²SCAN": 3.8, "HSE06": 3.3, "DD-PBE0": 2.6, "HISS": 0.8, "HSE06, relaxed": 3.3}, "range_in_decades": 3.0, "H's_rate_over_D's": 3.1}, "250 °C": {"prefactor_THz": 190.0, "log10_of_the_rate_per_second": {"r²SCAN": 6.5, "HSE06": 6.2, "DD-PBE0": 5.6, "HISS": 4.4, "HSE06, relaxed": 6.2}, "range_in_decades": 2.1, "H's_rate_over_D's": 2.1}, "400 °C": {"prefactor_THz": 130.0, "log10_of_the_rate_per_second": {"r²SCAN": 8.1, "HSE06": 7.8, "DD-PBE0": 7.4, "HISS": 6.4, "HSE06, relaxed": 7.8}, "range_in_decades": 1.6, "H's_rate_over_D's": 1.8}}}, {"hop": "from H on metal to a hydroxyl", "saddles_on_the_way": 2, "H_moves_Å": [3.41], "film's_change": {"furthest_move": "O by 0.68 Å", "move_over_0.5_Å": "2 O", "bonds_broken": "2 In–O", "bonds_made": "1 Mg–O"}, "saddle": {"its_unstable_mode_moves_most": "H", "hydrogen": [{"nearest_O_Å": 1.452, "its_metals": "In at 1.85 Å (3 O)", "Bader_charge_e": -0.02}], "atoms_within_3.5_Å_of_the_moving_H_xyz": "H 0.00 0.00 0.00; O 0.30 0.64 -1.27; In -0.13 0.56 1.75; Ga -0.24 -0.79 -2.34; Mg 1.90 1.73 -0.46; O -2.50 0.71 -0.51; In -1.16 2.27 -1.02; O 0.96 -1.96 -1.69; Mg 0.83 -2.63 0.18; O 1.54 1.85 1.49; O -1.32 2.44 1.33; O 3.10 0.13 -0.42; Ga -3.00 -1.04 -0.65; O -1.96 -1.48 -2.15; O 0.31 -2.48 2.11; O 0.57 3.38 -0.59", "imaginary_wavenumber_cm⁻¹": 1021}, "end": {"hydrogen_is": "a hydroxyl", "hydrogen": [{"nearest_O_Å": 0.982, "next_O_Å": 1.91, "between_those_O_Å": 2.73, "nearest_O's_metals": "Ga at 1.93 Å (4 O), In at 2.39 Å (6 O), Mg at 2.40 Å (6 O), In at 2.52 Å (6 O)", "Bader_charge_e": 0.59}], "trapped_electrons": {"of_the_highest_filled_level": "In with 3 O has 29% (and gains 0.79 e), In with 4 O has 11% (and gains 0.28 e)", "closest_of_those_metals": "In–In at 3.00 Å, against 3.43 in the perfect film"}}, "end_over_the_start_eV": {"r²SCAN": 0.18, "HSE06": 0.12, "DD-PBE0": 0.17, "HISS": 0.28, "HSE06, relaxed": 0.12}, "barrier_eV": {"r²SCAN": 0.95, "HSE06": 0.97, "DD-PBE0": 1.02, "HISS": 1.13, "HSE06, relaxed": 0.97}, "barrier's_range_across_methods": {"eV": 0.18, "percent_of_their_mean": 18}, "zero-point_change_eV": -0.06, "rates": {"100 °C": {"prefactor_THz": 110.0, "log10_of_the_rate_per_second": {"r²SCAN": 1.2, "HSE06": 0.9, "DD-PBE0": 0.3, "HISS": -1.2, "HSE06, relaxed": 1.0}, "range_in_decades": 2.4, "H's_rate_over_D's": 2.7}, "250 °C": {"prefactor_THz": 53.0, "log10_of_the_rate_per_second": {"r²SCAN": 4.6, "HSE06": 4.4, "DD-PBE0": 3.9, "HISS": 2.9, "HSE06, relaxed": 4.4}, "range_in_decades": 1.7, "H's_rate_over_D's": 1.9}, "400 °C": {"prefactor_THz": 39.0, "log10_of_the_rate_per_second": {"r²SCAN": 6.5, "HSE06": 6.3, "DD-PBE0": 6.0, "HISS": 5.2, "HSE06, relaxed": 6.4}, "range_in_decades": 1.3, "H's_rate_over_D's": 1.7}}}, {"hop": "H moves among the metals", "saddles_on_the_way": 2, "H_moves_Å": [4.11], "film's_change": {"furthest_move": "O by 1.28 Å", "move_over_0.5_Å": "3 O", "bonds_broken": "2 In–O and 1 Mg–O", "bonds_made": "1 In–O and 1 Mg–O"}, "saddle": {"its_unstable_mode_moves_most": "H", "hydrogen": [{"nearest_O_Å": 2.036, "its_metals": "In at 1.74 Å (4 O)", "Bader_charge_e": -0.32}], "atoms_within_3.5_Å_of_the_moving_H_xyz": "H 0.00 0.00 0.00; In 1.72 -0.04 0.29; O -1.71 0.33 1.05; O 1.49 -0.37 -1.87; O 1.14 0.72 2.19; O -1.42 -1.93 -1.10; Mg -2.50 -0.24 -0.92; Ga 0.14 -1.73 -2.08; Ga -0.51 1.51 2.43; Ga 0.82 1.16 -2.60; In -1.56 -1.35 2.25; O 2.56 -1.83 1.11; O -0.96 1.61 -2.87", "imaginary_wavenumber_cm⁻¹": 393}, "end": {"hydrogen_is": "H on metal", "hydrogen": [{"nearest_O_Å": 2.54, "its_metals": "In at 1.93 Å (4 O), In at 2.09 Å (5 O)", "Bader_charge_e": -0.51}]}, "end_over_the_start_eV": {"r²SCAN": 0.76, "HSE06": 0.78, "DD-PBE0": 0.79, "HISS": 0.83, "HSE06, relaxed": 0.78}, "barrier_eV": {"r²SCAN": 2.1, "HSE06": 2.19, "DD-PBE0": 2.25, "HISS": 2.4, "HSE06, relaxed": 2.19}, "barrier's_range_across_methods": {"eV": 0.31, "percent_of_their_mean": 14}, "zero-point_change_eV": -0.07, "rates": {"100 °C": {"prefactor_THz": 140.0, "log10_of_the_rate_per_second": {"r²SCAN": -14.2, "HSE06": -15.5, "DD-PBE0": -16.3, "HISS": -18.3, "HSE06, relaxed": -15.5}, "range_in_decades": 4.1, "H's_rate_over_D's": 1.5}, "250 °C": {"prefactor_THz": 110.0, "log10_of_the_rate_per_second": {"r²SCAN": -6.2, "HSE06": -7.1, "DD-PBE0": -7.7, "HISS": -9.1, "HSE06, relaxed": -7.1}, "range_in_decades": 3.0, "H's_rate_over_D's": 1.4}, "400 °C": {"prefactor_THz": 94.0, "log10_of_the_rate_per_second": {"r²SCAN": -1.7, "HSE06": -2.5, "DD-PBE0": -2.9, "HISS": -4.0, "HSE06, relaxed": -2.4}, "range_in_decades": 2.3, "H's_rate_over_D's": 1.4}}}]}], "note_on_the_runs": "A run of rough relaxations has up to four, with the time of all and the steps of the longest.", "run_times": ["rough r²SCAN relaxations of a search, in our DFT code, 15 runs (154 atoms): 389 to 1,852 s each on 4 vCPUs (AMD EPYC, Intel Xeon).", "rough r²SCAN bands, with their saddles and descents, in our DFT code, 33 runs (154 atoms): 340 to 5,456 s each on 4 vCPUs (AMD EPYC, Intel Xeon).", "r²SCAN saddle search and single point, in our DFT code, 3 runs (154 atoms): 249 to 327 s each on 8 vCPUs (Intel Xeon).", "single points in HSE06, DD-PBE0, HISS, with the search for lower states, in our DFT code, 6 runs (154 atoms): 511 to 1,866 s each on 16 vCPUs (AMD EPYC, Intel Xeon).", "HSE06 saddle search and single point, in our DFT code, 3 runs (154 atoms): 803 to 1,951 s each on 16 vCPUs (AMD EPYC, Intel Xeon).", "r²SCAN relaxation and single point, in our DFT code, 3 runs (154 atoms): 204 to 279 s each on 8 vCPUs (AMD EPYC, Intel Xeon).", "HSE06 relaxation and single point, in our DFT code, 3 runs (154 atoms): 490 to 1,358 s each on 16 vCPUs (Intel Xeon).", "the whole cell's rough r²SCAN force constants, by finite differences, in our DFT code, 4 runs (154 atoms): 172 to 186 s each on one H100."]}